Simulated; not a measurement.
{"property": "how strain changes a point defect's energies", "host": "zinc-blende BAs", "formula": "BAs", "defect": "Si on a site of B paired with a vacancy of B", "symbol": "Si_B–v_B", "method": "Plane-wave PAW DFT, in a supercell of 256 sites with one k-point away from Γ, Gaussian smearing of 0.01 eV and no symmetry, at 0 K and without vibrations, dispersion or spin–orbit coupling. Each charge starts from its own lowest site, structure and spin, which a search of many sites, rebonded shapes and random moves had found in r²SCAN and HSE06, without strain and with an older build. Other low shapes or spins were tried again here, and any that came lower was taken. HSE06 relaxed the atoms to 0.005 eV/Å without strain, and to 0.01 at each strain of the series. DD-r²SCAN and r²SCAN each moved the atoms again, without strain. Each method has its own lattice and elastic constants, and its cutoff's middle is 390 eV in HSE06, 450 eV in DD-r²SCAN and 450 eV in r²SCAN. DD-r²SCAN is a dielectric-dependent global hybrid on r²SCAN, whose 10.7% of exact exchange is the inverse of r²SCAN's optical permittivity. G₀W₀ gives only the slope of the host's gap, on r²SCAN's orbitals and lattice and among 6×6×6 k-points. Each relaxed cell was searched for lower electronic states, with an open shell's net spin held. A strained one starts from the unstrained structure and magnetic order, so another form may come lower under strain. Dipoles come from the stress less the perfect supercell's, averaged over the defect's own symmetry. Charged formation energies have Kumagai and Oba's correction, with r²SCAN's static permittivity and its slope in the strain. Their dipoles take the band edge's own slope, in place of the program's estimated offset.", "known_error": "Against measurements, and as a share of their mean size, HSE06 missed the volumes of 12 dopants in Si, Ge, GaAs and diamond by 20% on average, the pressure shifts of 16 levels in Si, Ge, GaAs and InP by 19%, and the traceless dipoles of 6 defects in Si and diamond by 26%, with every clear sign right. Most of those levels' shifts are largely the band's own. No other host was checked, and so no oxide or nitride.", "definitions": "Strain and stress are positive in tension. The conventional cell's a lies along x and its b in the plane of x and y, and tensors are listed as xx, yy, zz, yz, xz and xy. The elastic dipole is minus the formation energy's slope in the strain, with the atoms' chemical potentials fixed. The relaxation volume is that energy's slope in the pressure, where 1 Å³ is 6.24 meV/GPa. It's the crystal's change of volume at a fixed number of sites. An atom's listed neighbours are only its nearest, and may leave out bonds that are over about a tenth longer. So these volumes and the series leave out the new site that a vacancy's atom may take elsewhere, which its formation volume and enthalpy would include. A charged defect's values depend on where its electrons go, and have the Fermi level tied to the valence band's top unless they name the conduction band. Where a strain splits either edge, dipoles and slopes take its mean, while the series takes the highest valence state and the lowest conduction one. Under biaxial strain the crystal is a film on the named plane with a free face, and under uniaxial stress a bar along the named direction with free sides, both by linear elasticity. Slopes are for the printed orientation under each equivalent plane or direction. The series takes at each sign the one that lowers the energy most, as if the defect could turn. Each charge is oriented and turned by itself, so the difference of two charges' printed slopes needn't be a level's.", "notes": ["At the charge 0: Another spin lay close in the search, so the spin is uncertain.", "By the search it can also take the charge +1, at which it wasn't strained."], "host_crystal": {"space_group": "F-43m", "a_b_c_Å": {"HSE06": [4.771, 4.771, 4.771], "DD-r²SCAN": [4.773, 4.773, 4.773], "r²SCAN": [4.785, 4.785, 4.785]}, "volume_per_atom_Å3": {"HSE06": 13.58, "DD-r²SCAN": 13.6, "r²SCAN": 13.69}, "bulk_modulus_GPa": {"HSE06": 146, "DD-r²SCAN": 145, "r²SCAN": 140}, "elastic_constants_in_HSE06_GPa": {"C11": 296, "C12": 71, "C44": 160}, "band_gap_eV": {"HSE06": 1.82, "DD-r²SCAN": 1.87, "r²SCAN": 1.38}, "gap_under_pressure_meV_per_GPa": {"HSE06": -6.7, "DD-r²SCAN": -6.5, "r²SCAN": -7.0, "G₀W₀": -5.5}, "dipole_to_add_per_unit_charge_for_the_conduction_band_in_HSE06_eV": [-1.0, -1.0, -1.0, 0.0, 0.0, 0.0]}, "states": [{"charge": 0, "net_spin_μB": 2, "structure_in_HSE06": {"point_group_within_0.04_Å": "m", "in_words": "One Si has 4 As at 2.28 to 2.30 Å, and lies 0.15 Å from a site of B, which in the perfect crystal has 4 neighbours at a mean 2.07 Å. A site of B, which in the perfect crystal has 4 neighbours at a mean 2.07 Å, is empty, with 4 As at 1.89 to 2.10 Å from its middle. The host's other largest moves are As by 0.37 Å. The largest moments, in μB, are 0.40 on As, 0.28 on As, 0.27 on As and 0.10 on As.", "nearest_atoms_Å": ["Si -1.15 -0.04 1.15", "As 0.20 -1.29 -0.20", "As 0.01 1.26 -2.31", "As 2.31 1.26 -0.01", "As 2.35 -1.20 -2.35", "As 0.07 1.33 2.52", "As -2.52 1.33 -0.07", "As -2.52 -1.26 2.52"]}, "Bader_charges_and_volumes_in_HSE06": "Si +1.79 e and 9.6 Å³; the perfect host's As -0.20 e and 18.5 Å³; the perfect host's B +0.20 e and 8.7 Å³", "elastic_dipole_eV": {"HSE06": [7.4, 15.6, 7.4, -1.6, 0.1, 1.6], "DD-r²SCAN": [7.6, 16.1, 7.6, -1.5, 0.2, 1.5], "r²SCAN": [7.4, 15.6, 7.4, -1.4, 0.4, 1.4]}, "relaxation_volume_Å3": {"HSE06": 11.2, "DD-r²SCAN": 11.5, "r²SCAN": 11.6}, "slopes_of_the_formation_energy": {"meV_per_%_of_biaxial_strain": {"(0 0 1), (1 0 0)": {"HSE06": -195, "DD-r²SCAN": -202, "r²SCAN": -196}, "(0 1 0)": {"HSE06": -74, "DD-r²SCAN": -77, "r²SCAN": -77}}, "meV_per_%_of_strain_under_uniaxial_stress": {"[1 1 0], [0 1 -1]": {"HSE06": -112, "DD-r²SCAN": -114, "r²SCAN": -110}, "[1 -1 0], [0 1 1]": {"HSE06": -80, "DD-r²SCAN": -84, "r²SCAN": -83}, "[1 0 -1]": {"HSE06": -35, "DD-r²SCAN": -36, "r²SCAN": -33}, "[1 0 1]": {"HSE06": -38, "DD-r²SCAN": -40, "r²SCAN": -42}}}}, {"charge": -1, "net_spin_μB": 1, "structure_in_HSE06": {"point_group_within_0.04_Å": "m", "in_words": "One Si has 4 As at 2.27 to 2.31 Å, and lies 0.17 Å from a site of B, which in the perfect crystal has 4 neighbours at a mean 2.07 Å. A site of B, which in the perfect crystal has 4 neighbours at a mean 2.07 Å, is empty, with 4 As at 1.87 to 2.06 Å from its middle. The host's other largest moves are As by 0.39 Å. The largest moments, in μB, are 0.38 on As.", "nearest_atoms_Å": ["Si 1.14 -0.03 -1.14", "As -0.20 -1.29 0.20", "As -2.32 1.18 -0.01", "As 0.01 1.18 2.32", "As -2.32 -1.18 2.32", "As 2.52 1.33 0.08", "As -0.08 1.33 -2.52", "As 2.52 -1.26 -2.52"]}, "Bader_charges_and_volumes_in_HSE06": "Si +1.78 e and 9.7 Å³", "elastic_dipole_eV": {"HSE06": [8.7, 11.9, 8.7, 1.6, 5.6, -1.6], "DD-r²SCAN": [9.0, 12.2, 9.0, 1.7, 5.5, -1.7], "r²SCAN": [8.8, 11.8, 8.8, 1.7, 5.3, -1.7]}, "relaxation_volume_Å3": {"HSE06": 10.8, "DD-r²SCAN": 11.1, "r²SCAN": 11.2}, "relaxation_volume_with_the_Fermi_level_at_the_conduction_band_Å3": {"HSE06": 11.8, "DD-r²SCAN": 12.2, "r²SCAN": 12.3}, "slopes_of_the_formation_energy": {"meV_per_%_of_biaxial_strain": {"(0 0 1), (1 0 0)": {"HSE06": -164, "DD-r²SCAN": -170, "r²SCAN": -165}, "(0 1 0)": {"HSE06": -117, "DD-r²SCAN": -124, "r²SCAN": -123}}, "meV_per_%_of_strain_under_uniaxial_stress": {"[1 1 0], [0 1 -1]": {"HSE06": -64, "DD-r²SCAN": -66, "r²SCAN": -64}, "[1 -1 0], [0 1 1]": {"HSE06": -97, "DD-r²SCAN": -101, "r²SCAN": -99}, "[1 0 -1]": {"HSE06": -1, "DD-r²SCAN": -4, "r²SCAN": -7}, "[1 0 1]": {"HSE06": -114, "DD-r²SCAN": -117, "r²SCAN": -114}}}}, {"charge": -2, "net_spin_μB": 0, "structure_in_HSE06": {"point_group_within_0.04_Å": "m", "in_words": "One Si has 4 As at 2.25 to 2.29 Å, and lies on a site of B, which in the perfect crystal has 4 neighbours at a mean 2.07 Å. A site of B, which in the perfect crystal has 4 neighbours at a mean 2.07 Å, is empty, with 1 As at 1.83 Å and 3 As at 1.99 to 2.01 Å from its middle. The host's other largest moves are As by 0.35 Å.", "nearest_atoms_Å": ["Si 1.16 -0.04 -1.16", "As -0.21 -1.21 0.21", "As -2.30 1.19 0.00", "As 0.00 1.19 2.30", "As -2.32 -1.11 2.32", "As 2.53 -1.25 -2.53", "As 2.51 1.34 0.08", "As -0.08 1.34 -2.51"]}, "Bader_charges_and_volumes_in_HSE06": "Si +1.74 e and 9.7 Å³", "elastic_dipole_eV": {"HSE06": [9.8, 10.4, 9.8, -0.8, 0.9, 0.8], "DD-r²SCAN": [10.1, 10.8, 10.1, -0.8, 1.0, 0.8], "r²SCAN": [9.8, 10.5, 9.8, -0.7, 1.0, 0.7]}, "relaxation_volume_Å3": {"HSE06": 11.0, "DD-r²SCAN": 11.4, "r²SCAN": 11.4}, "relaxation_volume_with_the_Fermi_level_at_the_conduction_band_Å3": {"HSE06": 13.2, "DD-r²SCAN": 13.5, "r²SCAN": 13.7}, "slopes_of_the_formation_energy": {"meV_per_%_of_biaxial_strain": {"(0 0 1), (1 0 0)": {"HSE06": -155, "DD-r²SCAN": -162, "r²SCAN": -157}, "(0 1 0)": {"HSE06": -147, "DD-r²SCAN": -152, "r²SCAN": -147}}, "meV_per_%_of_strain_under_uniaxial_stress": {"[1 1 0], [0 1 -1]": {"HSE06": -84, "DD-r²SCAN": -87, "r²SCAN": -85}, "[1 -1 0], [0 1 1]": {"HSE06": -68, "DD-r²SCAN": -72, "r²SCAN": -70}, "[1 0 -1]": {"HSE06": -63, "DD-r²SCAN": -65, "r²SCAN": -62}, "[1 0 1]": {"HSE06": -81, "DD-r²SCAN": -85, "r²SCAN": -83}}}}], "levels": [{"transition": "(0/-1)", "above_the_valence_band_eV": {"HSE06": 0.77, "DD-r²SCAN": 0.78, "r²SCAN": 0.54}, "growth_of_its_distance_from_the_valence_band_meV_per_GPa": {"HSE06": -3, "DD-r²SCAN": -2, "r²SCAN": -2}, "growth_of_its_distance_from_the_conduction_band_meV_per_GPa": {"HSE06": -4, "DD-r²SCAN": -4, "r²SCAN": -5}}, {"transition": "(-1/-2)", "above_the_valence_band_eV": {"HSE06": 1.23, "DD-r²SCAN": 1.23, "r²SCAN": 0.96}, "growth_of_its_distance_from_the_valence_band_meV_per_GPa": {"HSE06": 2, "DD-r²SCAN": 2, "r²SCAN": 1}, "growth_of_its_distance_from_the_conduction_band_meV_per_GPa": {"HSE06": -8, "DD-r²SCAN": -8, "r²SCAN": -8}}], "agreement_of_the_methods": "Each of the defect's volumes and slopes has 3 methods. Of the 24 that aren't close to zero, they agree on every sign, and their range is a median 4% of the largest size.", "series_in_HSE06": {"hydrostatic_pressure": {"volume_change_%": [-1.5, 0.0, 1.5], "pressure_GPa": [2.26, 0.0, -2.11], "band_gap_eV": [1.804, 1.819, 1.834], "charge_0": {"change_in_formation_energy_meV": [150, 0, -155], "mean_distance_from_Si_to_its_4_nearest_As_Å": [2.279, 2.288, 2.298], "mean_distance_from_an_empty_site_of_B_to_its_neighbours_Å": [1.992, 2.015, 2.039]}, "charge_-1": {"change_in_formation_energy_meV": [144, 0, -149], "mean_distance_from_Si_to_its_4_nearest_As_Å": [2.281, 2.29, 2.299], "mean_distance_from_an_empty_site_of_B_to_its_neighbours_Å": [1.963, 1.984, 2.006]}, "charge_-2": {"change_in_formation_energy_meV": [148, 0, -153], "mean_distance_from_Si_to_its_4_nearest_As_Å": [2.272, 2.282, 2.292], "mean_distance_from_an_empty_site_of_B_to_its_neighbours_Å": [1.933, 1.953, 1.973]}, "(0/-1)_above_the_valence_band_eV": [0.768, 0.774, 0.78], "(-1/-2)_above_the_valence_band_eV": [1.235, 1.231, 1.227]}, "biaxial_strain_on_(0 0 1)_unless_another_is_named": {"strain_%": [-2.0, -1.0, 0.0, 1.0, 2.0], "stress_GPa": [-7.17, -3.45, 0.0, 3.2, 6.18], "volume_change_per_unit_strain": 1.52, "band_gap_eV": [1.547, 1.685, 1.819, 1.603, 1.396], "rise_of_the_valence_top_beyond_its_mean_slope_meV": [111, 53, 0, 99, 195], "what_spin–orbit_coupling_would_add_to_that_rise_meV": [-2, -1, 0, -33, -47], "charge_0": {"plane": ["(0 1 0)", "(0 1 0)", null, "(0 0 1)", "(0 0 1)"], "change_in_formation_energy_meV": [66, 52, 0, -206, -429], "mean_distance_from_Si_to_its_4_nearest_As_Å": [2.275, 2.282, 2.288, 2.299, 2.31], "mean_distance_from_an_empty_site_of_B_to_its_neighbours_Å": [1.972, 1.992, 2.015, 2.038, 2.062]}, "charge_-1": {"plane": ["(0 1 0)", "(0 1 0)", null, "(0 0 1)", "(0 0 1)"], "change_in_formation_energy_meV": [55, 45, 0, -295, -620], "mean_distance_from_Si_to_its_4_nearest_As_Å": [2.277, 2.284, 2.29, 2.299, 2.307], "mean_distance_from_an_empty_site_of_B_to_its_neighbours_Å": [1.945, 1.963, 1.984, 2.003, 2.024]}, "charge_-2": {"plane": ["(0 1 0)", "(0 1 0)", null, "(0 0 1)", "(0 0 1)"], "change_in_formation_energy_meV": [44, 34, 0, -364, -740], "mean_distance_from_Si_to_its_4_nearest_As_Å": [2.264, 2.273, 2.282, 2.292, 2.303], "mean_distance_from_an_empty_site_of_B_to_its_neighbours_Å": [1.921, 1.936, 1.953, 1.976, 1.999]}, "(0/-1)_above_the_valence_band_eV": [0.764, 0.767, 0.774, 0.685, 0.584], "(-1/-2)_above_the_valence_band_eV": [1.22, 1.22, 1.231, 1.162, 1.11]}, "uniaxial_stress_along_[1 1 0]_unless_another_is_named": {"strain_%": [-1.0, 0.0, 1.0], "stress_GPa": [-3.36, 0.0, 3.17], "volume_change_per_unit_strain": 0.75, "band_gap_eV": [1.709, 1.819, 1.705], "rise_of_the_valence_top_beyond_its_mean_slope_meV": [70, 0, 48], "what_spin–orbit_coupling_would_add_to_that_rise_meV": [-26, 0, -14], "charge_0": {"direction": ["[1 0 -1]", null, "[1 1 0]"], "change_in_formation_energy_meV": [23, 0, -119], "mean_distance_from_Si_to_its_4_nearest_As_Å": [2.287, 2.288, 2.292], "mean_distance_from_an_empty_site_of_B_to_its_neighbours_Å": [2.005, 2.015, 2.027]}, "charge_-1": {"direction": ["[1 0 -1]", null, "[1 0 1]"], "change_in_formation_energy_meV": [-84, 0, -166], "mean_distance_from_Si_to_its_4_nearest_As_Å": [2.289, 2.29, 2.295], "mean_distance_from_an_empty_site_of_B_to_its_neighbours_Å": [1.974, 1.984, 1.995]}, "charge_-2": {"direction": ["[1 0 -1]", null, "[1 1 0]"], "change_in_formation_energy_meV": [-81, 0, -185], "mean_distance_from_Si_to_its_4_nearest_As_Å": [2.278, 2.282, 2.287], "mean_distance_from_an_empty_site_of_B_to_its_neighbours_Å": [1.947, 1.953, 1.964]}, "(0/-1)_above_the_valence_band_eV": [0.667, 0.774, 0.727], "(-1/-2)_above_the_valence_band_eV": [1.234, 1.231, 1.211]}}, "run_times": ["r²SCAN relaxation and search for lower states of the perfect supercell, in the DFT code (256 atoms): 276 s on 16 vCPUs (AMD EPYC).", "r²SCAN relaxation, in the DFT code (255 atoms): 282 s on 16 vCPUs (Intel Xeon 6975P-C).", "r²SCAN relaxation, in the DFT code (255 atoms): 200 s on 8 vCPUs (AMD EPYC 9755).", "HSE06 relaxation and search for lower states of the perfect supercell, in the DFT code (256 atoms): 41 s on one H200.", "HSE06 relaxation, in the DFT code, 2 runs (255 atoms): 18 to 25 s each on one H100.", "HSE06 relaxation and search for lower states, in the DFT code, 3 runs (255 atoms): 48 to 121 s each on one H100.", "HSE06 relaxations and searches for lower states under strain of the perfect supercell, in the DFT code, 3 runs (256 atoms): 79 to 138 s each on one H200.", "HSE06 relaxations and searches for lower states under strain of the perfect supercell, in the DFT code, 3 runs (256 atoms): 84 to 144 s each on one H100.", "HSE06 relaxations and searches for lower states under strain, in the DFT code, 3 runs (255 atoms): 334 to 365 s each on one H100.", "DD-r²SCAN relaxation and search for lower states of the perfect supercell, in the DFT code (256 atoms): 54 s on one H200.", "DD-r²SCAN relaxation and search for lower states, in the DFT code, 3 runs (255 atoms): 63 to 92 s each on one H100.", "r²SCAN relaxation and search for lower states, in the DFT code, 3 runs (255 atoms): 447 to 1,007 s each on 16 vCPUs (Intel Xeon 6975P-C, Intel Xeon Platinum 8488C)."]}